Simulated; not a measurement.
{"material": "Fm-3m PbSe(111) on Cmc2₁ Rb₂Se₃(110)", "family": "junctions of semiconductors and insulators", "design": {"substrate": "Rb2Se3", "film": "PbSe", "fit": 1}, "method": "One abrupt interface between two stoichiometric slabs in vacuum, at 0 K, with the film strained to the substrate. Indices are on the axes of each space group's standard setting. Each crystal was relaxed beforehand in r²SCAN+rVV10 in VASP. The learned potential PET-MAD ranked its faces and endings, and with D3 chose the arrangement, and but for magnetic metals and some other magnets set the film's thinning and inner displacements and each slab's far face, which DFT holds as they are. r²SCAN+rVV10 in our DFT code (PAW, 480 eV, dipole correction) relaxed up to 6 Å on each side of the interface, and the same atoms of each slab alone, for up to three pairs of endings. The values are those of the pair with the highest work of separation less the cost of its two cuts, which is the potential's less what the bare slabs gain in DFT. Band edges are those of the unstrained bulk crystals in HSE06, plus any spin–orbit shift, lined up by the atoms' potentials in each slab's middle, and followed to the interface along any field there. The spin–orbit shifts of PbSe are HSE06's own, on that build. They're how far the whole zone's edges move, against the mean potential, when the coupling is turned on. The spin–orbit shifts of Rb₂Se₃ are from r²SCAN in VASP.", "check_against_measurements": {"summary": "The valence offsets were compared with published measurements on 103 pairs, whatever face was measured, and the conduction offsets on 40, many of them derived from measured gaps. They were 0.91 and 0.93 eV off (root mean square). Half of the valence offsets were within 0.38 eV, but 19 missed by over 1 eV, and the worst by 3.9 eV. Sorted afterwards, those with a face that is said to be made neutral by a partly filled plane, or with a warning of a field, did no better than predicting no change, and those with a gap of over 6 eV were about 1.2 eV off. The work and the dipole are unchecked. About a fifth of the library was added after this comparison: most of its magnets, ordered alloys and semimetals, every crystal of over 24 atoms, and those with Pr, Nd or a noble gas.", "properties": {"valence offset": {"bar": "missed, with a mean error in a change of 0.92 eV, against a bar of 0.35 and 1.76 for predicting no change", "least_change_taken_as_resolved": "0.95 eV"}, "conduction offset": {"bar": "missed, with a mean error in a change of 0.70 eV, against a bar of 0.35 and 1.42 for predicting no change", "least_change_taken_as_resolved": "0.95 eV"}}}, "known_limit": "Our DFT code often warns that a k-mesh, which is shifted off Γ, lacks the crystal's symmetry. For 107 bulk crystals with that warning, the HSE06 gaps were within 0.1 eV of VASP's. Its effect on the slabs is untested.", "warnings": ["Nothing tests how far the two crystals would react in time, or whether this interface could be grown. Other faces, endings or oxygen contents can give very different values."], "caution": "Some of these results are doubtful; see the notes after them.", "substrate": {"formula": "Rb2Se3", "space_group": "Cmc2_1", "lattice_lengths_A": [7.808, 10.818, 7.88], "face": "(110)", "cells_in_the_ending": 1, "outer_planes_before_relaxing": "RbSe, Se at 1.3 Å, RbSe at 2.1 Å", "on_the_relaxed_bare_face": "each element's outermost atom lies at a depth of 0.0 Å for Se and 0.1 Å for Rb", "hse06_gap_eV": 1.54, "r2scan_rvv10_gap_without_spin_orbit_coupling_eV": 0.94, "spin_orbit_coupling_included": true, "bare_ionisation_energy_eV": 4.41, "bare_electron_affinity_eV": 2.87}, "film": {"formula": "PbSe", "space_group": "Fm-3m", "lattice_lengths_A": [6.145, 6.145, 6.145], "face": "(111)", "cells_in_the_ending": 2, "outer_planes_before_relaxing": "Pb, Se₂ at 1.8 Å", "on_the_relaxed_bare_face": "each element's outermost atom lies at a depth of 0.0 Å for Pb and 1.3 Å for Se", "note": "The lattice lengths are the unstrained crystal's, and the bare levels the strained film's.", "hse06_gap_eV": 0.15, "r2scan_rvv10_gap_without_spin_orbit_coupling_eV": 0.57, "spin_orbit_coupling_included": true, "bare_ionisation_energy_eV": 4.18, "bare_electron_affinity_eV": 4.03}, "fit": "6 cells of PbSe(111) on 2 of Rb₂Se₃(110), with [11-2] along [001], in 105.1 Å² and 164 atoms; the film is strained by +4.7% and +2.3% in the plane and −4.3% along its normal", "values": {"valence_offset_eV": 0.78, "conduction_offset_eV": -0.61, "work_of_separation_J_per_m2": 0.43, "shortest_distance_across_A": 3.0, "interface_dipole_eV": 0.55, "alignment": "straddling (type I), with the lower conduction edge in PbSe and the higher valence edge in PbSe"}, "standard_errors": {}, "definitions": {"valence_offset_eV": "The film's valence edge less the substrate's.", "conduction_offset_eV": "The film's conduction edge less the substrate's.", "work_of_separation_J_per_m2": "The energy to part the interface into two relaxed slabs, with the film still strained.", "shortest_distance_across_A": "The shortest distance between an atom of the substrate and one of the film.", "interface_dipole_eV": "How far joining raises the film's levels against the substrate's, from where a common vacuum level puts them."}, "search": ["the learned potential PET-MAD, with D3's dispersion, relaxed 32 placings, and has a work of separation of 0.44 J/m² for this one", "Rb₂Se₃ ends, before relaxing and in one cell of its face, in RbSe, Se at 1.3 Å, RbSe at 2.1 Å", "PbSe(111) is made neutral by a partly filled outer plane, and ends, before relaxing and in 2 cells of its face, in Pb, Se₂ at 1.8 Å"], "other_endings": [], "bonding": "shortest distance across 3.00 Å (Pb–Se, the film's atom first); contacts within 1.17 times their covalent radii and 0.7 Å of both atoms' shortest: Pb–Se 1.9 per nm² at 3.00–3.10 Å, Se–Rb 4.8 per nm² at 3.30–3.72 Å", "structure": {"cell_A": [[0.0, 7.88, 0.0], [-13.341, 0.0, 0.0], [0.0, 0.0, 64.0]], "symbols": "Rb Se Se Rb Se Se Rb Se Se Rb Rb Se Se Rb Se Se Rb Se Se Rb Rb Se Se Rb Se Se Rb Se Se Rb Rb Se Se Rb Se Se Rb Se Se Rb Rb Se Se Rb Se Se Rb Se Se Rb Rb Se Se Rb Se Se Rb Se Se Rb Rb Se Se Rb Se Se Rb Se Se Rb Rb Se Se Rb Se Se Rb Se Se Rb Pb Se Se Pb Pb Se Se Pb Pb Se Se Pb Pb Se Se Pb Pb Se Se Pb Pb Se Se Pb Pb Se Se Pb Pb Se Se Pb Pb Se Se Pb Pb Se Se Pb Pb Se Se Pb Pb Se Se Pb Pb Se Se Pb Pb Se Se Pb Pb Se Se Pb Pb Se Se Pb Pb Se Se Pb Pb Se Se Pb Pb Se Se Pb Pb Se Se Pb Pb Se Se Pb", "substrate_atoms": 80, "positions_from_the_learned_potential_A": [[-1.31, 0.15, 7.68], [-4.63, 0.95, 7.53], [-5.86, 2.46, 8.88], [-4.92, 6.05, 9.63], [-1.54, 5.17, 9.7], [-6.52, 1.2, 10.79], [-3.13, 2.2, 10.81], [-2.14, 6.54, 11.57], [-3.68, 5.16, 12.79], [-0.32, 3.94, 12.91], [-5.62, 0.0, 13.9], [-2.26, 1.22, 14.02], [-3.78, 2.62, 15.23], [-2.78, 6.16, 15.95], [-6.06, 5.16, 16.09], [-4.45, 1.22, 17.05], [-1.06, 2.22, 17.19], [-0.06, 6.56, 17.91], [-1.58, 5.16, 19.12], [-4.89, 3.94, 19.24], [-3.52, 0.0, 20.23], [-0.16, 1.22, 20.35], [-1.68, 2.62, 21.56], [-0.68, 6.16, 22.28], [-3.96, 5.16, 22.42], [-2.34, 1.22, 23.38], [-5.63, 2.22, 23.52], [-4.63, 6.56, 24.24], [-6.15, 5.16, 25.45], [-2.78, 3.94, 25.57], [-1.42, 0.0, 26.56], [-4.72, 1.22, 26.68], [-6.2, 2.67, 27.88], [-5.26, 6.21, 28.5], [-1.88, 5.06, 28.81], [-0.14, 1.28, 29.92], [-3.54, 2.23, 29.96], [-2.55, 6.65, 30.45], [-4.44, 5.81, 31.77], [-0.45, 4.28, 32.24], [-7.98, 0.15, 7.68], [-11.3, 0.95, 7.53], [-12.53, 2.46, 8.88], [-11.59, 6.05, 9.63], [-8.21, 5.17, 9.7], [-13.19, 1.2, 10.79], [-9.8, 2.2, 10.81], [-8.81, 6.54, 11.57], [-10.35, 5.16, 12.79], [-6.99, 3.94, 12.91], [-12.29, 0.0, 13.9], [-8.93, 1.22, 14.02], [-10.45, 2.62, 15.23], [-9.45, 6.16, 15.95], [-12.73, 5.16, 16.09], [-11.12, 1.22, 17.05], [-7.73, 2.22, 17.19], [-6.73, 6.56, 17.91], [-8.25, 5.16, 19.12], [-11.56, 3.94, 19.24], [-10.19, 0.0, 20.23], [-6.83, 1.22, 20.35], [-8.35, 2.62, 21.56], [-7.35, 6.16, 22.28], [-10.63, 5.16, 22.42], [-9.01, 1.22, 23.38], [-12.3, 2.22, 23.52], [-11.3, 6.56, 24.24], [-12.82, 5.16, 25.45], [-9.45, 3.94, 25.57], [-8.09, 0.0, 26.56], [-11.4, 1.22, 26.68], [-12.91, 2.58, 27.98], [-11.89, 6.16, 28.64], [-8.44, 5.01, 28.59], [-6.89, 1.25, 29.71], [-10.17, 2.22, 29.91], [-8.91, 6.58, 30.29], [-10.37, 5.45, 31.82], [-7.34, 3.78, 32.02], [-4.72, 7.28, 56.47], [-4.74, 1.7, 54.99], [-6.95, 6.03, 55.11], [-4.72, 4.52, 53.27], [-6.96, 0.6, 53.36], [-4.73, 6.97, 51.57], [-6.95, 3.27, 51.64], [-4.73, 1.81, 49.9], [-6.95, 5.75, 49.9], [-4.73, 4.44, 48.2], [-6.95, 0.5, 48.2], [-4.73, 7.07, 46.5], [-6.95, 3.13, 46.5], [-4.73, 1.81, 44.8], [-6.95, 5.75, 44.8], [-4.73, 4.44, 43.11], [-6.95, 0.5, 43.11], [-4.73, 7.07, 41.41], [-6.95, 3.13, 41.41], [-4.73, 1.81, 39.71], [-6.95, 5.75, 39.71], [-4.81, 4.34, 37.99], [-6.96, 0.54, 38.02], [-4.75, 6.98, 36.25], [-6.91, 3.05, 36.34], [-4.74, 1.53, 34.33], [-6.9, 5.76, 34.67], [-6.51, 7.75, 32.7], [-9.17, 7.28, 56.47], [-9.18, 1.7, 54.99], [-11.4, 6.03, 55.11], [-9.17, 4.52, 53.27], [-11.41, 0.6, 53.36], [-9.18, 6.97, 51.57], [-11.4, 3.27, 51.64], [-9.18, 1.81, 49.9], [-11.4, 5.75, 49.9], [-9.18, 4.44, 48.2], [-11.4, 0.5, 48.2], [-9.18, 7.07, 46.5], [-11.4, 3.13, 46.5], [-9.18, 1.81, 44.8], [-11.4, 5.75, 44.8], [-9.18, 4.44, 43.11], [-11.4, 0.5, 43.11], [-9.18, 7.07, 41.41], [-11.4, 3.13, 41.41], [-9.18, 1.81, 39.71], [-11.4, 5.75, 39.71], [-9.12, 4.31, 37.95], [-11.32, 0.58, 38.08], [-9.14, 7.01, 36.16], [-11.24, 2.9, 36.17], [-9.27, 1.49, 34.28], [-11.6, 5.78, 34.84], [-11.44, 0.05, 33.08], [-0.28, 7.28, 56.47], [-0.29, 1.7, 54.99], [-2.5, 6.03, 55.11], [-0.28, 4.52, 53.27], [-2.51, 0.6, 53.36], [-0.29, 6.97, 51.57], [-2.51, 3.27, 51.64], [-0.28, 1.81, 49.9], [-2.51, 5.75, 49.9], [-0.28, 4.44, 48.2], [-2.51, 0.5, 48.2], [-0.28, 7.07, 46.5], [-2.51, 3.13, 46.5], [-0.28, 1.81, 44.8], [-2.51, 5.75, 44.8], [-0.28, 4.44, 43.11], [-2.51, 0.5, 43.11], [-0.28, 7.07, 41.41], [-2.51, 3.13, 41.41], [-0.28, 1.81, 39.71], [-2.51, 5.75, 39.71], [-0.32, 4.31, 38.03], [-2.56, 0.6, 38.1], [-0.3, 7.0, 36.44], [-2.4, 3.02, 36.35], [-0.34, 1.66, 34.64], [-2.37, 5.82, 34.81], [-2.45, 0.22, 33.27]], "relaxed_positions_A": [[-1.31, 0.15, 7.68], [-4.63, 0.95, 7.53], [-5.86, 2.46, 8.88], [-4.92, 6.05, 9.63], [-1.54, 5.17, 9.7], [-6.52, 1.2, 10.79], [-3.13, 2.2, 10.81], [-2.14, 6.54, 11.57], [-3.68, 5.16, 12.79], [-0.32, 3.94, 12.91], [-5.62, 0.0, 13.9], [-2.26, 1.22, 14.02], [-3.78, 2.62, 15.23], [-2.78, 6.16, 15.95], [-6.06, 5.16, 16.09], [-4.45, 1.22, 17.05], [-1.06, 2.22, 17.19], [-0.06, 6.56, 17.91], [-1.58, 5.16, 19.12], [-4.89, 3.94, 19.24], [-3.52, 0.0, 20.23], [-0.16, 1.22, 20.35], [-1.68, 2.62, 21.56], [-0.68, 6.16, 22.28], [-3.96, 5.16, 22.42], [-2.34, 1.22, 23.38], [-5.63, 2.22, 23.52], [-4.63, 6.56, 24.24], [-6.15, 5.16, 25.45], [-2.78, 3.94, 25.57], [-1.42, 0.0, 26.56], [-4.72, 1.22, 26.68], [-6.21, 2.68, 27.87], [-5.3, 6.22, 28.53], [-1.93, 5.08, 28.78], [-0.15, 1.29, 29.87], [-3.56, 2.27, 29.99], [-2.57, 6.67, 30.43], [-4.4, 5.8, 31.77], [-0.47, 4.28, 32.25], [-7.98, 0.15, 7.68], [-11.3, 0.95, 7.53], [-12.53, 2.46, 8.88], [-11.59, 6.05, 9.63], [-8.21, 5.17, 9.7], [-13.19, 1.2, 10.79], [-9.8, 2.2, 10.81], [-8.81, 6.54, 11.57], [-10.35, 5.16, 12.79], [-6.99, 3.94, 12.91], [-12.29, 0.0, 13.9], [-8.93, 1.22, 14.02], [-10.45, 2.62, 15.23], [-9.45, 6.16, 15.95], [-12.73, 5.16, 16.09], [-11.12, 1.22, 17.05], [-7.73, 2.22, 17.19], [-6.73, 6.56, 17.91], [-8.25, 5.16, 19.12], [-11.56, 3.94, 19.24], [-10.19, 0.0, 20.23], [-6.83, 1.22, 20.35], [-8.35, 2.62, 21.56], [-7.35, 6.16, 22.28], [-10.63, 5.16, 22.42], [-9.01, 1.22, 23.38], [-12.3, 2.22, 23.52], [-11.3, 6.56, 24.24], [-12.82, 5.16, 25.45], [-9.45, 3.94, 25.57], [-8.09, 0.0, 26.56], [-11.4, 1.22, 26.68], [-12.89, 2.6, 27.95], [-11.91, 6.17, 28.67], [-8.49, 5.0, 28.55], [-6.86, 1.26, 29.7], [-10.16, 2.23, 29.94], [-8.9, 6.55, 30.28], [-10.35, 5.44, 31.82], [-7.32, 3.77, 32.03], [-4.7, 7.25, 56.44], [-4.71, 1.67, 54.96], [-6.93, 6.0, 55.08], [-4.7, 4.49, 53.24], [-6.94, 0.58, 53.33], [-4.71, 6.94, 51.54], [-6.93, 3.24, 51.61], [-4.71, 1.78, 49.87], [-6.93, 5.72, 49.87], [-4.71, 4.41, 48.17], [-6.93, 0.47, 48.17], [-4.71, 7.04, 46.47], [-6.93, 3.1, 46.47], [-4.71, 1.78, 44.77], [-6.93, 5.72, 44.77], [-4.71, 4.41, 43.08], [-6.93, 0.47, 43.08], [-4.71, 7.04, 41.38], [-6.93, 3.1, 41.38], [-4.71, 1.78, 39.68], [-6.93, 5.72, 39.68], [-4.78, 4.33, 37.94], [-6.95, 0.52, 37.97], [-4.72, 6.95, 36.26], [-6.9, 3.0, 36.32], [-4.74, 1.54, 34.3], [-6.88, 5.74, 34.65], [-6.57, 7.77, 32.77], [-9.15, 7.25, 56.44], [-9.16, 1.67, 54.96], [-11.38, 6.0, 55.08], [-9.15, 4.49, 53.24], [-11.39, 0.58, 53.33], [-9.16, 6.94, 51.54], [-11.38, 3.24, 51.61], [-9.16, 1.78, 49.87], [-11.38, 5.72, 49.87], [-9.16, 4.41, 48.17], [-11.38, 0.47, 48.17], [-9.16, 7.04, 46.47], [-11.38, 3.1, 46.47], [-9.16, 1.78, 44.77], [-11.38, 5.72, 44.77], [-9.16, 4.41, 43.08], [-11.38, 0.47, 43.08], [-9.16, 7.04, 41.38], [-11.38, 3.1, 41.38], [-9.16, 1.78, 39.68], [-11.38, 5.72, 39.68], [-9.12, 4.31, 37.91], [-11.29, 0.55, 38.03], [-9.14, 6.98, 36.15], [-11.23, 2.9, 36.2], [-9.23, 1.48, 34.25], [-11.59, 5.75, 34.79], [-11.44, 0.06, 33.08], [-0.26, 7.25, 56.44], [-0.27, 1.67, 54.96], [-2.48, 6.0, 55.08], [-0.26, 4.49, 53.24], [-2.49, 0.58, 53.33], [-0.27, 6.94, 51.54], [-2.48, 3.24, 51.61], [-0.26, 1.78, 49.87], [-2.49, 5.72, 49.87], [-0.26, 4.41, 48.17], [-2.49, 0.47, 48.17], [-0.26, 7.04, 46.47], [-2.49, 3.1, 46.47], [-0.26, 1.78, 44.77], [-2.49, 5.72, 44.77], [-0.26, 4.41, 43.08], [-2.49, 0.47, 43.08], [-0.26, 7.04, 41.38], [-2.49, 3.1, 41.38], [-0.26, 1.78, 39.68], [-2.49, 5.72, 39.68], [-0.28, 4.28, 37.98], [-2.56, 0.57, 38.06], [-0.27, 6.96, 36.43], [-2.39, 3.01, 36.35], [-0.31, 1.65, 34.63], [-2.35, 5.8, 34.79], [-2.43, 0.21, 33.27]], "largest_force_eV_per_A": 0.054}, "notes_on_the_results": {"warnings": ["PbSe's bare levels, and so the dipole, are those of its partly filled plane, and may be far from a real surface's. So may the line-up, where the crystals hardly bond.", "Spin–orbit coupling may close or invert PbSe's gap, so its edges may be out by a few tenths of an eV.", "The comparison with measurements had no search of the whole zone, and took every spin–orbit shift from r²SCAN, so it doesn't test how the edges of PbSe are found here."]}, "run_times": ["structure search with the learned potential PET-MAD and D3 (164 atoms): 287 s on 16 vCPUs (AMD EPYC).", "r²SCAN+rVV10 potentials and edges of a bulk crystal in our DFT code, 2 runs (2 to 10 atoms): 4 to 10 s each on 16 vCPUs (AMD EPYC).", "HSE06 band edges of a bulk crystal in our DFT code, 2 runs (2 to 10 atoms): 6 to 28 s each on 16 vCPUs (AMD EPYC).", "r²SCAN+rVV10 relaxation of a slab in our DFT code, 3 runs (80 to 164 atoms): 94 to 818 s each on 16 vCPUs (AMD EPYC).", "r²SCAN+rVV10 single point of a slab in our DFT code, 3 runs (80 to 164 atoms): 69 to 413 s each on 16 vCPUs (AMD EPYC, Intel Xeon).", "HSE06 band edges of Rb₂Se₃, at listed points and over the zone, in our DFT code (10 atoms): 23 s on 16 vCPUs (Intel Xeon).", "HSE06 band edges of PbSe, at listed points and over the zone, in our DFT code (2 atoms): 9 s on 16 vCPUs (Intel Xeon).", "HSE06 band edges of PbSe over the zone, without and with spin–orbit coupling, each started from r²SCAN, in our DFT code (2 atoms): 41 s on 16 vCPUs (Intel Xeon)."]}